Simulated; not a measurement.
{"property": "nucleation of a metal on a surface: a small cluster, flat against heaped", "metal": "Cu", "atoms": 2, "substrate": "α-cristobalite SiO₂(101) with 4.9 single silanols per nm²", "series": ["Cu clusters on α-cristobalite SiO₂(101) with 4.9 single silanols per nm², by the number of atoms", "Clusters of 2 atoms on α-cristobalite SiO₂(101) with 4.9 single silanols per nm², by the metal", "Clusters of 2 Cu atoms, by the substrate"], "slab": "The slab was cut from the bulk crystal, with two sheets of tetrahedra. Its lowest layers are held at the bulk's places, and their cut bonds are capped with H. Its top was annealed with the learned potential PET-MAD-S 1.6, and r²SCAN+rVV10 then chose among several forms. Its cell has 112 atoms.", "method": "Plane-wave PAW DFT, with a dipole correction, a 2×2 k-mesh and 0.03 eV of Gaussian smearing, from which the energies are extrapolated to none. r²SCAN+rVV10 (cutoff 570 eV) chose the structures. PBEsol (510 eV) and rev-vdW-DF2 (510 eV) relaxed those again wherever they give a value, with no wider search. All are on r²SCAN+rVV10's lattice. HSE06+D3(BJ) (510 eV) gives single points on r²SCAN+rVV10's structures. In the DFT code each final energy had a search for lower electronic states with collinear spins, which doesn't try every magnetic order. There is no spin–orbit, zero-point or thermal term, and no vibrations were calculated. The free atom is in each method's lowest state, which needn't be the real atom's.", "search": "The learned potentials PET-MAD-S v1.6.0 and PET-OMat-S v1.0.0 (with D3) and a third one relaxed 406 random, grown and altered starts, some of them as deep as the lone adatom, and any that split or came within 4.3 Å of its periodic image was dropped. r²SCAN+rVV10 at 450 eV on a 1×1 k-mesh shifted off Γ began to relax 24 of their low structures, and went on with 10, of which 3 had the full settings. A potential also chose some of the relaxations' steps, but every structure here ends on DFT's own forces (at most 0.06 eV/Å, or 0.08 in the other relaxed methods). The lone adatom was relaxed from a structure that another search had found.", "definitions": "A cluster is heaped if an atom sits on top of others, or stands over 1.2 Å above one and clearly further from the slab, so an upright one counts. Any other is called flat, and can be tilted, puckered or even three-dimensional. Either may be a saddle. One under which a bond of the slab has parted counts apart, as reacted. Reactions, alloying and defects weren't searched for. But for their difference, the energies are of the lower of flat and heaped, and a positive binding is a gain.", "known_errors": "This method missed our own marks against measurements. In r²SCAN+rVV10, dimers' binding on metals had a median error of 47% (0.09 eV; always guessing the measured median gives 34%), too strong in 6 of 14, with the right sign in 10 of 11 changes over 0.1 eV. Lone atoms' binding, nearly all on metals, had a median error of 26% (0.53 eV; always guessing the measured median gives 15%), too strong in 21 of 26, with the right sign in 48 of 62 changes over 0.1 eV. Whether the flat cluster of six is the lower gave the observed wetting in 50 of 59 pairs, and wrongly said 'wets' in 9 and 'does not wet' in 0, while guessing that metals alone are wetted gets 50. No nitride, silica or passivated face was among these. A search of twice the effort from another seed, on 25 random pairs of this sort, ended over 0.1 eV lower for 8 of 129 structures and as much higher for 1 (by at most 1.2 eV, or 11% of that one's binding against free atoms). It found 6 forms that the first hadn't, and missed 3. With a denser mesh (and a metal one layer thicker) or a wider sheet, the binding per atom of 12 clusters of four against free atoms moved by at most 0.09 eV (2%). Heaped less flat moved by at most 0.11 eV (10% of its mean size), but for one case whose new search missed the lowest heap, by 2.0 eV.", "doubts": ["Some of these results are doubtful; see the notes after them."], "energies_eV": {"heaped less flat, for the whole cluster (positive if flat is lower)": {"r²SCAN+rVV10": -0.02, "PBEsol": -0.09, "rev-vdW-DF2": -0.07, "HSE06+D3(BJ)": -0.02}, "binding per atom, against lone adatoms": {"r²SCAN+rVV10": 1.08, "PBEsol": 1.22, "rev-vdW-DF2": 1.16, "HSE06+D3(BJ)": 1.07}, "binding of the last atom, against a lone adatom": {"r²SCAN+rVV10": 2.17, "PBEsol": 2.45, "rev-vdW-DF2": 2.33, "HSE06+D3(BJ)": 2.15}, "energy per atom over the bulk metal": {"r²SCAN+rVV10": 2.31, "PBEsol": 2.22, "rev-vdW-DF2": 1.95}, "binding per atom, against free atoms": {"r²SCAN+rVV10": 1.83, "PBEsol": 1.86, "rev-vdW-DF2": 1.65, "HSE06+D3(BJ)": 1.53}}, "agreement_on_the_sign": {"heaped less flat, for the whole cluster (positive if flat is lower)": "too close to tell, as a value is within 0.05 eV of zero", "binding per atom, against lone adatoms": "all 4 methods agree"}, "structures_in_r²SCAN+rVV10": {"surface_cell_ang": [[12.86, 0.0], [-2.05, 12.69]], "flat": {"shape": "a line", "raised_atoms": 0, "distances_between_neighbours_ang": [2.2], "each_atom's_nearest_in_the_slab_ang": ["H 2.39, H 2.41", "O 1.94, H 2.23"], "heights_over_the_clean_slab's_highest_atom_but_H_ang": [1.48, 0.8], "largest_move_of_a_slab_atom_but_H_ang": 0.46, "bader_charge_e": 0.13, "atoms'_Hirshfeld_moments_muB": [0.0, 0.0], "moment_of_the_cell_muB": 0.0, "highest_filled_and_lowest_empty_level_on_the_mesh_from_the_vacuum_eV": [-5.12, -2.23], "binding_within_the_cluster_lifted_off_and_frozen_eV": 2.26, "binding_of_that_frozen_cluster_to_the_slab_eV": 1.37, "distance_to_its_periodic_image_ang": 11.6, "atoms_from_its_middle_ang": ["Cu -0.66 -0.81 0.34", "Cu 0.66 0.81 -0.34"], "nearest_slab_atoms_ang": ["O 1.84 2.21 -1.00", "H 1.37 -1.25 -0.84", "H -1.54 1.14 -0.77", "H 2.64 2.33 -0.48", "O -1.86 1.74 -1.49", "O 2.09 -1.68 -1.36", "Si 1.94 2.80 -2.56"]}, "heaped": {"shape": "a line", "raised_atoms": 1, "distances_between_neighbours_ang": [2.2], "each_atom's_nearest_in_the_slab_ang": ["H 2.12", "O 1.95"], "heights_over_the_clean_slab's_highest_atom_but_H_ang": [2.18, 0.76], "largest_move_of_a_slab_atom_but_H_ang": 0.47, "bader_charge_e": 0.12, "atoms'_Hirshfeld_moments_muB": [0.0, 0.0], "moment_of_the_cell_muB": 0.0, "highest_filled_and_lowest_empty_level_on_the_mesh_from_the_vacuum_eV": [-5.09, -2.23], "binding_within_the_cluster_lifted_off_and_frozen_eV": 2.26, "binding_of_that_frozen_cluster_to_the_slab_eV": 1.39, "distance_to_its_periodic_image_ang": 11.7, "atoms_from_its_middle_ang": ["Cu -0.64 0.55 0.71", "Cu 0.64 -0.55 -0.71"], "nearest_slab_atoms_ang": ["O 1.95 -1.56 -1.73", "H -1.46 1.28 -1.10", "H 1.04 1.66 -0.93", "H 2.88 -1.42 -1.47", "O 1.78 2.18 -1.29", "O -1.91 1.80 -1.82", "Si 1.70 -2.14 -3.27", "O -1.21 -0.32 -3.32", "O 0.15 -2.49 -3.46"]}}, "states_in_HSE06+D3(BJ)": {"flat": {"moment_of_the_cell_muB": 0.0, "highest_filled_and_lowest_empty_level_on_the_mesh_from_the_vacuum_eV": [-5.81, -1.86]}, "heaped": {"moment_of_the_cell_muB": 0.0, "highest_filled_and_lowest_empty_level_on_the_mesh_from_the_vacuum_eV": [-5.84, -1.86]}, "clean slab": {"band_edges_from_the_vacuum_on_a_2x2_mesh_through_Gamma_eV": [-9.17, -1.4]}, "D3's_part_of_heaped_less_flat_which_can_jump_with_coordination_eV": 0.03}, "lone_adatom": {"binding_against_the_free_atom_eV": {"r²SCAN+rVV10": 0.74, "PBEsol": 0.64, "rev-vdW-DF2": 0.49, "HSE06+D3(BJ)": 0.46}, "in_r²SCAN+rVV10": {"each_atom's_nearest_in_the_slab_ang": ["O 1.99, H 2.19"], "heights_over_the_clean_slab's_highest_atom_but_H_ang": [0.67], "largest_move_of_a_slab_atom_but_H_ang": 0.48, "bader_charge_e": 0.1, "atoms'_Hirshfeld_moments_muB": [0.7], "moment_of_the_cell_muB": 1.0, "highest_filled_and_lowest_empty_level_on_the_mesh_from_the_vacuum_eV": [-4.94, -3.34]}}, "free_atom's_unpaired_electrons": {"r²SCAN+rVV10": 1.0, "PBEsol": 1.0, "rev-vdW-DF2": 1.0, "HSE06+D3(BJ)": 1.0}, "bulk_metal_cohesive_energy_eV": {"r²SCAN+rVV10": 4.14, "PBEsol": 4.08, "rev-vdW-DF2": 3.6}, "clean_slab_in_r²SCAN+rVV10": {"band_edges_from_the_vacuum_on_a_2x2_mesh_through_Gamma_eV": [-8.31, -1.59]}, "notes_on_the_results": {"doubts": ["Under the flat cluster, a slab atom over 4.5 Å away moved by 1.1 Å, so its energy may include a change of the surface itself.", "The lone adatom is only metastable. A separate search found one that stretches or opens a bond of the surface, and is more strongly bound by 0.63 eV in r²SCAN+rVV10 (46% of its binding), 0.42 eV in PBEsol (40% of its binding) and 0.34 eV in rev-vdW-DF2 (41% of its binding)."]}, "run_times": ["relaxations with a learned potential, and not DFT, 6 runs (113 to 114 atoms): 1 to 13 s each on one shared H100.", "search for a cluster's structures on the learned potential PET-MAD-S v1.6.0, 2 runs (113 to 114 atoms): 587 to 913 s each on 8 vCPUs (AMD EPYC).", "search for a cluster's structures on the learned potential PET-OMat-S v1.0.0, 2 runs (113 to 114 atoms): 737 to 795 s each on 8 vCPUs (AMD EPYC).", "r²SCAN+rVV10 points of a first look at a cluster, in the DFT code, 13 runs (113 to 114 atoms): 77 to 116 s each on 8 vCPUs (AMD EPYC).", "r²SCAN+rVV10 points of a first look at a cluster (first steps chosen on PET-MAD-S v1.6.0, corrected to them), in the DFT code, 6 runs (113 to 114 atoms): 96 to 136 s each on 8 vCPUs (AMD EPYC).", "r²SCAN+rVV10 points of a first look at a cluster (first steps chosen on PET-OMat-S v1.0.0, corrected to them), in the DFT code, 5 runs (113 to 114 atoms): 94 to 109 s each on 8 vCPUs (AMD EPYC).", "r²SCAN+rVV10 points that relax a cluster (first steps chosen on PET-MAD-S v1.6.0, corrected to them), in the DFT code, 3 runs (114 atoms): 29 to 67 s each on 8 vCPUs (AMD EPYC).", "r²SCAN+rVV10 points that relax a cluster (first steps chosen on PET-OMat-S v1.0.0, corrected to them), in the DFT code, 2 runs (114 atoms): 65 to 132 s each on 8 vCPUs (AMD EPYC).", "r²SCAN+rVV10 points that relax a cluster, in the DFT code, 6 runs (113 to 114 atoms): 53 to 177 s each on 8 vCPUs (AMD EPYC).", "r²SCAN+rVV10 points that relax a cluster, with the search for lower states (first steps chosen on PET-OMat-S v1.0.0, corrected to them), in the DFT code (114 atoms): 329 s on 16 vCPUs (AMD EPYC).", "r²SCAN+rVV10 points that relax a cluster, with the search for lower states (first steps chosen on PET-MAD-S v1.6.0, corrected to them), in the DFT code, 2 runs (114 atoms): 161 to 348 s each on 16 vCPUs (AMD EPYC).", "search for a cluster's structures at the lone adatom's depth, on the learned potential PET-MAD-S v1.6.0 (114 atoms): 351 s on 16 vCPUs (AMD EPYC).", "search for a cluster's structures at the lone adatom's depth, on the learned potential PET-OMat-S v1.0.0 (114 atoms): 222 s on 16 vCPUs (AMD EPYC).", "r²SCAN+rVV10 points of a first look at a cluster (first steps chosen on PET-MAD-S v1.6.0, corrected to them), in the DFT code, 4 runs (114 atoms): 19 to 40 s each on one H100.", "r²SCAN+rVV10 points of a first look at a cluster (first steps chosen on PET-OMat-S v1.0.0, corrected to them), in the DFT code, 4 runs (114 atoms): 18 to 22 s each on one H100.", "r²SCAN+rVV10 points that relax a cluster (first steps chosen on PET-MAD-S v1.6.0, corrected to them), in the DFT code, 2 runs (114 atoms): 15 to 37 s each on one H100.", "PBEsol points that relax a cluster, with the search for lower states (first steps chosen on PET-OMat-S v1.0.0, corrected to them), in the DFT code (114 atoms): 91 s on 16 vCPUs (AMD EPYC).", "rev-vdW-DF2 points that relax a cluster, with the search for lower states (first steps chosen on PET-OMat-S v1.0.0, corrected to them), in the DFT code (114 atoms): 117 s on 16 vCPUs (AMD EPYC).", "HSE06+D3(BJ) single point of a cluster on its slab, with the search for lower states, in the DFT code, 2 runs (113 to 114 atoms): 39 to 44 s each on one H200.", "r²SCAN+rVV10 single points of a cluster lifted off its slab, with the search for lower states, in the DFT code, 2 runs (2 atoms): 30 to 37 s each on 8 vCPUs (AMD EPYC).", "PBEsol points that relax a cluster, with the search for lower states (first steps chosen on PET-MAD-S v1.6.0, corrected to them), in the DFT code (114 atoms): 135 s on 16 vCPUs (AMD EPYC).", "rev-vdW-DF2 points that relax a cluster, with the search for lower states (first steps chosen on PET-MAD-S v1.6.0, corrected to them), in the DFT code (114 atoms): 102 s on 16 vCPUs (AMD EPYC).", "HSE06+D3(BJ) single point of a cluster on its slab, with the search for lower states, in the DFT code, 2 runs (113 to 114 atoms): 44 to 47 s each on one H100.", "r²SCAN+rVV10 relaxation of a clean slab (112 atoms): 195 s on 16 vCPUs (AMD EPYC).", "test of whether clusters break a slab's bonds, on the learned potential PET-MAD-S v1.6.0 (116 atoms): 304 s on 4 vCPUs (Intel Xeon).", "test of whether clusters break a slab's bonds, on the learned potential PET-OMat-S v1.0.0 (116 atoms): 257 s on 4 vCPUs (Intel Xeon).", "drawing of a cluster's random starts, 14 runs (113 to 118 atoms): 2 to 3 s each on 4 vCPUs (AMD EPYC).", "r²SCAN+rVV10 points that relax a cluster, with the search for lower states, in the DFT code, 2 runs (113 atoms): 225 to 926 s each on 16 vCPUs (AMD EPYC).", "PBEsol relaxation of a clean slab, 2 runs (112 atoms): 44 to 84 s each on 16 vCPUs (AMD EPYC).", "PBEsol points that relax a cluster, with the search for lower states, in the DFT code (113 atoms): 110 s on 16 vCPUs (AMD EPYC).", "rev-vdW-DF2 relaxation of a clean slab, 2 runs (112 atoms): 49 to 113 s each on 16 vCPUs (AMD EPYC).", "rev-vdW-DF2 points that relax a cluster, with the search for lower states, in the DFT code (113 atoms): 207 s on 16 vCPUs (AMD EPYC).", "r²SCAN+rVV10 points that relax a cluster, with the search for lower states, in the DFT code (113 atoms): 23 s on one H100.", "PBEsol points that relax a cluster, with the search for lower states, in the DFT code (113 atoms): 19 s on one H100.", "rev-vdW-DF2 points that relax a cluster, with the search for lower states, in the DFT code (113 atoms): 39 s on one H100.", "r²SCAN+rVV10 single point of a clean slab, with the search for lower states, in the DFT code (112 atoms): 94 s on 16 vCPUs (AMD EPYC).", "r²SCAN+rVV10 states of a free atom in the DFT code (1 atoms): 40 s on 8 vCPUs (AMD EPYC).", "r²SCAN+rVV10 relaxation of a bulk metal in the DFT code (1 atoms): 10 s on 8 vCPUs (AMD EPYC).", "r²SCAN+rVV10 single point of a clean slab, for its band edges, in the DFT code (112 atoms): 8 s on one H200.", "PBEsol single point of a clean slab, with the search for lower states, in the DFT code (112 atoms): 57 s on 16 vCPUs (AMD EPYC).", "PBEsol states of a free atom in the DFT code (1 atoms): 11 s on 8 vCPUs (AMD EPYC).", "PBEsol relaxation of a bulk metal in the DFT code (1 atoms): 8 s on 8 vCPUs (AMD EPYC).", "rev-vdW-DF2 single point of a clean slab, with the search for lower states, in the DFT code (112 atoms): 94 s on 16 vCPUs (AMD EPYC).", "rev-vdW-DF2 states of a free atom in the DFT code (1 atoms): 20 s on 8 vCPUs (AMD EPYC).", "rev-vdW-DF2 relaxation of a bulk metal in the DFT code (1 atoms): 8 s on 8 vCPUs (AMD EPYC).", "HSE06+D3(BJ) single point of a clean slab, with the search for lower states, in the DFT code (112 atoms): 38 s on one H200.", "HSE06+D3(BJ) states of a free atom in the DFT code (1 atoms): 29 s on 8 vCPUs (AMD EPYC).", "HSE06+D3(BJ) single point of a clean slab, for its band edges, in the DFT code (112 atoms): 12 s on one H200."]}